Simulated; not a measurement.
{"material": "F-43m AlSb(110) on P2₁/m Bi₂In₄S₉(001)", "family": "junctions of semiconductors and insulators", "design": {"substrate": "Bi2In4S9", "film": "AlSb", "fit": 1}, "method": "One abrupt interface between two stoichiometric slabs in vacuum, at 0 K, with the film strained to the substrate. Indices are on the axes of each space group's standard setting. Each crystal was relaxed beforehand in r²SCAN+rVV10 in VASP. The learned potential PET-MAD ranked its faces and endings, and with D3 chose the arrangement, and but for magnetic metals and some other magnets set the film's thinning and inner displacements and each slab's far face, which DFT holds as they are. r²SCAN+rVV10 in our DFT code (PAW, 480 eV, dipole correction) relaxed up to 6 Å on each side of the interface, and the same atoms of each slab alone, for up to three pairs of endings. The values are those of the pair with the highest work of separation less the cost of its two cuts, which is the potential's less what the bare slabs gain in DFT. Band edges are those of the unstrained bulk crystals in HSE06, plus any spin–orbit shift, lined up by the atoms' potentials in each slab's middle, and followed to the interface along any field there. The spin–orbit shifts of Bi₂In₄S₉ are HSE06's own, on that build. They're how far the whole zone's edges move, against the mean potential, when the coupling is turned on. The spin–orbit shifts of AlSb are from r²SCAN in VASP.", "check_against_measurements": {"summary": "The valence offsets were compared with published measurements on 103 pairs, whatever face was measured, and the conduction offsets on 40, many of them derived from measured gaps. They were 0.91 and 0.93 eV off (root mean square). Half of the valence offsets were within 0.38 eV, but 19 missed by over 1 eV, and the worst by 3.9 eV. Sorted afterwards, those with a face that is said to be made neutral by a partly filled plane, or with a warning of a field, did no better than predicting no change, and those with a gap of over 6 eV were about 1.2 eV off. The work and the dipole are unchecked. About a fifth of the library was added after this comparison: most of its magnets, ordered alloys and semimetals, every crystal of over 24 atoms, and those with Pr, Nd or a noble gas.", "properties": {"valence offset": {"bar": "missed, with a mean error in a change of 0.92 eV, against a bar of 0.35 and 1.76 for predicting no change", "least_change_taken_as_resolved": "0.95 eV"}, "conduction offset": {"bar": "missed, with a mean error in a change of 0.70 eV, against a bar of 0.35 and 1.42 for predicting no change", "least_change_taken_as_resolved": "0.95 eV"}}}, "known_limit": "Our DFT code often warns that a k-mesh, which is shifted off Γ, lacks the crystal's symmetry. For 107 bulk crystals with that warning, the HSE06 gaps were within 0.1 eV of VASP's. Its effect on the slabs is untested.", "warnings": ["Only those faces of Bi₂In₄S₉ that have small cells were tried, so it may have one of lower energy.", "Nothing tests how far the two crystals would react in time, or whether this interface could be grown. Other faces, endings or oxygen contents can give very different values."], "caution": "Some of these results are doubtful; see the notes after them.", "substrate": {"formula": "Bi2In4S9", "space_group": "P2_1/m", "lattice_lengths_A": [11.127, 3.925, 16.244], "face": "(001)", "cells_in_the_ending": 1, "outer_planes_before_relaxing": "S, BiS at 0.4 Å, In at 0.8 Å, S at 1.8 Å", "on_the_relaxed_bare_face": "each element's outermost atom lies at a depth of 0.0 Å for S, 0.9 Å for In and 1.4 Å for Bi", "hse06_gap_eV": 2.17, "r2scan_rvv10_gap_without_spin_orbit_coupling_eV": 2.06, "spin_orbit_coupling_included": true, "bare_ionisation_energy_eV": 6.45, "bare_electron_affinity_eV": 4.27}, "film": {"formula": "AlSb", "space_group": "F-43m", "lattice_lengths_A": [6.165, 6.165, 6.165], "face": "(110)", "cells_in_the_ending": 1, "outer_planes_before_relaxing": "AlSb, AlSb at 2.2 Å", "on_the_relaxed_bare_face": "each element's outermost atom lies at a depth of 0.0 Å for Sb and 0.7 Å for Al", "note": "The lattice lengths are the unstrained crystal's, and the bare levels the strained film's.", "hse06_gap_eV": 1.55, "r2scan_rvv10_gap_without_spin_orbit_coupling_eV": 1.45, "spin_orbit_coupling_included": true, "bare_ionisation_energy_eV": 5.25, "bare_electron_affinity_eV": 3.69}, "fit": "3 cells of AlSb(110) on 2 of Bi₂In₄S₉(001), with [1-1-2] along [010], in 87.3 Å² and 186 atoms; the film is strained by +4.2% and +4.0% in the plane and −2.2% along its normal", "values": {"valence_offset_eV": 0.89, "conduction_offset_eV": 0.27, "work_of_separation_J_per_m2": 0.78, "shortest_distance_across_A": 2.24, "interface_dipole_eV": -0.31, "alignment": "staggered (type II), with the lower conduction edge in Bi₂In₄S₉ and the higher valence edge in AlSb"}, "standard_errors": {}, "definitions": {"valence_offset_eV": "The film's valence edge less the substrate's.", "conduction_offset_eV": "The film's conduction edge less the substrate's.", "work_of_separation_J_per_m2": "The energy to part the interface into two relaxed slabs, with the film still strained.", "shortest_distance_across_A": "The shortest distance between an atom of the substrate and one of the film.", "interface_dipole_eV": "How far joining raises the film's levels against the substrate's, from where a common vacuum level puts them."}, "search": ["the learned potential PET-MAD, with D3's dispersion, relaxed 48 placings of 3 pairs of endings, and has a work of separation of 0.77 J/m² for this one", "Bi₂In₄S₉ ends, before relaxing and in one cell of its face, in S, BiS at 0.4 Å, In at 0.8 Å, S at 1.8 Å", "AlSb ends, before relaxing and in one cell of its face, in AlSb, AlSb at 2.2 Å"], "other_endings": ["in the same DFT with Bi₂In₄S₉ ending in Bi, InS₂ at 0.3 Å, S at 0.7 Å, S at 2.6 Å, which ranks 0.16 J/m² behind: valence offset +0.99 eV, conduction offset +0.37 eV, dipole −0.05 eV and work of separation 0.65 J/m², with a bare ionisation energy of 6.29 eV for Bi₂In₄S₉ and Al–S nearest across (its joined cell's furthest atom, of In, moved 1.15 Å)", "in the same DFT with Bi₂In₄S₉ ending in Bi, S at 0.3 Å, S at 2.6 Å, InS at 3.0 Å (the cut goes through a plane of InS₂, and leaves it partly filled, with S), which ranks 0.51 J/m² behind: valence offset +0.28 eV, conduction offset −0.34 eV, dipole +0.80 eV and work of separation 0.35 J/m², with a bare ionisation energy of 4.72 eV for Bi₂In₄S₉ and Al–S nearest across (its joined cell's furthest atom, of S, moved 2.48 Å; less sure, for states deep in a bare slab's gap, a rearranged joined cell, a rearranged bare slab and the start of a reaction or of mixing)"], "bonding": "shortest distance across 2.24 Å (Al–S, the film's atom first); contacts within 1.17 times their covalent radii and 0.7 Å of both atoms' shortest: Al–S 2.3 per nm² at 2.24–2.25 Å, Sb–S 1.1 per nm² at 2.47 Å, Al–In 1.1 per nm² at 2.74 Å, Sb–In 1.1 per nm² at 2.90 Å, Sb–Bi 1.1 per nm² at 3.18 Å", "structure": {"cell_A": [[7.85, 0.0, 0.0], [0.0, 11.127, 0.0], [0.0, 0.0, 67.2]], "symbols": "S S Bi In S In S S S In Bi S S In S S In S S Bi In S S S In S In Bi S S S S Bi In S In S S S In Bi S S In S S In S S Bi In S S S In S In Bi S S S S Bi In S In S S S In Bi S S In S S In S S Bi In S S S In S In Bi S S S S Bi In S In S S S In Bi S S In S S In S S Bi In S S S In S In Bi S S Al Sb Al Sb Al Sb Al Sb Al Sb Al Sb Al Sb Al Sb Al Sb Al Sb Al Sb Al Sb Al Sb Al Sb Al Sb Al Sb Al Sb Al Sb Al Sb Al Sb Al Sb Al Sb Al Sb Al Sb Al Sb Al Sb Al Sb Al Sb Al Sb Al Sb Al Sb Al Sb Al Sb", "substrate_atoms": 120, "positions_from_the_learned_potential_A": [[2.93, 2.21, 6.52], [0.99, 8.76, 7.04], [0.99, 0.07, 7.94], [0.97, 3.62, 7.41], [2.94, 5.41, 7.82], [2.95, 7.98, 8.64], [2.95, 10.5, 9.6], [0.98, 3.0, 9.88], [0.98, 7.21, 10.19], [2.94, 4.55, 10.27], [0.98, 10.96, 12.31], [2.94, 5.21, 12.64], [2.94, 1.67, 12.66], [0.98, 6.85, 12.69], [2.94, 8.85, 13.04], [0.98, 10.97, 14.9], [2.94, 1.84, 15.25], [0.98, 7.02, 15.28], [0.98, 3.49, 15.29], [2.94, 8.86, 15.63], [0.98, 4.77, 17.38], [2.94, 0.72, 17.5], [2.94, 6.06, 18.17], [0.98, 9.23, 19.02], [0.98, 0.73, 19.1], [0.98, 3.29, 19.49], [2.94, 4.76, 20.52], [2.94, 8.91, 20.82], [2.94, 0.43, 21.0], [0.98, 6.32, 21.34], [2.94, 3.59, 22.8], [0.98, 9.48, 23.14], [0.98, 1.0, 23.32], [0.98, 5.15, 23.62], [2.94, 6.63, 24.64], [2.94, 9.18, 25.03], [2.94, 0.69, 25.12], [0.98, 3.85, 25.97], [0.98, 9.19, 26.64], [2.94, 5.14, 26.76], [0.98, 1.05, 28.51], [2.94, 6.42, 28.84], [2.94, 2.89, 28.86], [0.98, 8.07, 28.89], [2.94, 10.07, 29.24], [0.98, 1.06, 31.1], [2.94, 3.06, 31.45], [0.98, 8.24, 31.48], [0.98, 4.71, 31.49], [2.94, 10.08, 31.82], [0.99, 6.16, 33.45], [2.88, 2.0, 33.75], [2.93, 7.17, 34.6], [0.95, 10.38, 34.61], [0.93, 1.86, 35.38], [0.96, 4.46, 35.61], [2.96, 5.39, 36.94], [2.89, 9.6, 36.17], [2.64, 1.2, 37.24], [0.91, 7.72, 37.46], [6.86, 2.21, 6.52], [4.91, 8.76, 7.04], [4.91, 0.07, 7.94], [4.9, 3.62, 7.41], [6.86, 5.41, 7.82], [6.87, 7.98, 8.64], [6.87, 10.5, 9.6], [4.9, 3.0, 9.88], [4.91, 7.21, 10.19], [6.87, 4.55, 10.27], [4.91, 10.96, 12.31], [6.87, 5.21, 12.64], [6.87, 1.67, 12.66], [4.91, 6.85, 12.69], [6.87, 8.85, 13.04], [4.91, 10.97, 14.9], [6.87, 1.84, 15.25], [4.91, 7.02, 15.28], [4.91, 3.49, 15.29], [6.87, 8.86, 15.63], [4.91, 4.77, 17.38], [6.87, 0.72, 17.5], [6.87, 6.06, 18.17], [4.91, 9.23, 19.02], [4.91, 0.73, 19.1], [4.91, 3.29, 19.49], [6.87, 4.76, 20.52], [6.87, 8.91, 20.82], [6.87, 0.43, 21.0], [4.91, 6.32, 21.34], [6.87, 3.59, 22.8], [4.91, 9.48, 23.14], [4.91, 1.0, 23.32], [4.91, 5.15, 23.62], [6.87, 6.63, 24.64], [6.87, 9.18, 25.03], [6.87, 0.69, 25.12], [4.91, 3.85, 25.97], [4.91, 9.19, 26.64], [6.87, 5.14, 26.76], [4.91, 1.05, 28.51], [6.87, 6.42, 28.84], [6.87, 2.89, 28.86], [4.91, 8.07, 28.89], [6.87, 10.07, 29.24], [4.91, 1.06, 31.1], [6.87, 3.06, 31.45], [4.91, 8.24, 31.48], [4.91, 4.71, 31.49], [6.87, 10.08, 31.82], [4.89, 6.2, 33.42], [6.94, 1.9, 33.66], [6.87, 7.24, 34.55], [4.86, 10.4, 34.63], [4.94, 1.96, 35.09], [4.95, 4.48, 35.49], [6.87, 5.66, 36.82], [6.84, 9.64, 36.26], [6.57, 1.23, 37.01], [4.96, 7.76, 37.36], [7.05, 1.81, 59.93], [1.52, 0.67, 60.68], [2.75, 1.53, 58.45], [2.69, 4.27, 58.38], [6.71, 1.55, 56.26], [1.44, 0.59, 56.26], [2.78, 1.54, 54.13], [2.74, 4.3, 54.13], [6.7, 1.54, 52.0], [1.43, 0.59, 52.0], [2.78, 1.54, 49.87], [2.74, 4.3, 49.87], [6.7, 1.54, 47.74], [1.43, 0.59, 47.74], [2.78, 1.54, 45.61], [2.74, 4.3, 45.61], [6.71, 1.55, 43.48], [1.44, 0.56, 43.47], [2.85, 1.5, 41.4], [2.6, 4.19, 41.45], [6.87, 1.71, 39.22], [1.47, 0.45, 39.34], [1.82, 9.23, 59.93], [4.14, 8.09, 60.68], [5.36, 8.94, 58.45], [5.31, 0.56, 58.38], [1.47, 8.97, 56.26], [4.06, 8.01, 56.26], [5.39, 8.96, 54.13], [5.35, 0.59, 54.13], [1.47, 8.96, 52.0], [4.04, 8.01, 52.0], [5.39, 8.96, 49.87], [5.35, 0.59, 49.87], [1.47, 8.96, 47.74], [4.04, 8.01, 47.74], [5.39, 8.96, 45.61], [5.35, 0.59, 45.61], [1.51, 8.97, 43.55], [4.06, 8.0, 43.46], [5.56, 9.08, 41.49], [5.44, 0.65, 41.25], [1.53, 8.76, 39.35], [4.08, 7.87, 39.67], [4.44, 5.52, 59.93], [6.76, 4.38, 60.68], [0.13, 5.24, 58.45], [0.08, 7.98, 58.38], [4.09, 5.26, 56.26], [6.67, 4.3, 56.26], [0.16, 5.25, 54.13], [0.12, 8.01, 54.13], [4.08, 5.25, 52.0], [6.66, 4.3, 52.0], [0.16, 5.25, 49.87], [0.12, 8.01, 49.87], [4.08, 5.25, 47.74], [6.66, 4.3, 47.74], [0.16, 5.25, 45.61], [0.12, 8.01, 45.61], [4.06, 5.23, 43.49], [6.61, 4.28, 43.51], [0.1, 5.27, 41.43], [0.16, 7.99, 41.46], [3.95, 5.19, 39.45], [6.55, 4.39, 39.33]], "relaxed_positions_A": [[2.93, 2.21, 6.52], [0.99, 8.76, 7.04], [0.99, 0.07, 7.94], [0.97, 3.62, 7.41], [2.94, 5.41, 7.82], [2.95, 7.98, 8.64], [2.95, 10.5, 9.6], [0.98, 3.0, 9.88], [0.98, 7.21, 10.19], [2.94, 4.55, 10.27], [0.98, 10.96, 12.31], [2.94, 5.21, 12.64], [2.94, 1.67, 12.66], [0.98, 6.85, 12.69], [2.94, 8.85, 13.04], [0.98, 10.97, 14.9], [2.94, 1.84, 15.25], [0.98, 7.02, 15.28], [0.98, 3.49, 15.29], [2.94, 8.86, 15.63], [0.98, 4.77, 17.38], [2.94, 0.72, 17.5], [2.94, 6.06, 18.17], [0.98, 9.23, 19.02], [0.98, 0.73, 19.1], [0.98, 3.29, 19.49], [2.94, 4.76, 20.52], [2.94, 8.91, 20.82], [2.94, 0.43, 21.0], [0.98, 6.32, 21.34], [2.94, 3.59, 22.8], [0.98, 9.48, 23.14], [0.98, 1.0, 23.32], [0.98, 5.15, 23.62], [2.94, 6.63, 24.64], [2.94, 9.18, 25.03], [2.94, 0.69, 25.12], [0.98, 3.85, 25.97], [0.98, 9.19, 26.64], [2.94, 5.14, 26.76], [0.98, 1.05, 28.51], [2.94, 6.42, 28.84], [2.94, 2.89, 28.86], [0.98, 8.07, 28.89], [2.94, 10.07, 29.24], [0.98, 1.06, 31.1], [2.94, 3.06, 31.45], [0.98, 8.24, 31.48], [0.98, 4.71, 31.49], [2.94, 10.08, 31.82], [1.01, 6.01, 33.58], [2.93, 1.99, 33.64], [2.94, 7.15, 34.57], [1.12, 10.42, 34.92], [1.04, 1.93, 35.31], [0.92, 4.45, 35.7], [3.0, 5.5, 36.87], [2.88, 10.21, 36.83], [3.07, 1.67, 37.02], [0.94, 7.46, 37.54], [6.86, 2.21, 6.52], [4.91, 8.76, 7.04], [4.91, 0.07, 7.94], [4.9, 3.62, 7.41], [6.86, 5.41, 7.82], [6.87, 7.98, 8.64], [6.87, 10.5, 9.6], [4.9, 3.0, 9.88], [4.91, 7.21, 10.19], [6.87, 4.55, 10.27], [4.91, 10.96, 12.31], [6.87, 5.21, 12.64], [6.87, 1.67, 12.66], [4.91, 6.85, 12.69], [6.87, 8.85, 13.04], [4.91, 10.97, 14.9], [6.87, 1.84, 15.25], [4.91, 7.02, 15.28], [4.91, 3.49, 15.29], [6.87, 8.86, 15.63], [4.91, 4.77, 17.38], [6.87, 0.72, 17.5], [6.87, 6.06, 18.17], [4.91, 9.23, 19.02], [4.91, 0.73, 19.1], [4.91, 3.29, 19.49], [6.87, 4.76, 20.52], [6.87, 8.91, 20.82], [6.87, 0.43, 21.0], [4.91, 6.32, 21.34], [6.87, 3.59, 22.8], [4.91, 9.48, 23.14], [4.91, 1.0, 23.32], [4.91, 5.15, 23.62], [6.87, 6.63, 24.64], [6.87, 9.18, 25.03], [6.87, 0.69, 25.12], [4.91, 3.85, 25.97], [4.91, 9.19, 26.64], [6.87, 5.14, 26.76], [4.91, 1.05, 28.51], [6.87, 6.42, 28.84], [6.87, 2.89, 28.86], [4.91, 8.07, 28.89], [6.87, 10.07, 29.24], [4.91, 1.06, 31.1], [6.87, 3.06, 31.45], [4.91, 8.24, 31.48], [4.91, 4.71, 31.49], [6.87, 10.08, 31.82], [4.9, 6.06, 33.55], [6.94, 1.9, 33.69], [6.89, 7.25, 34.5], [4.88, 10.34, 34.71], [4.9, 1.87, 35.19], [5.06, 4.45, 35.57], [6.85, 5.69, 37.0], [6.81, 9.62, 36.25], [6.71, 1.13, 37.03], [4.91, 7.61, 37.53], [6.95, 1.38, 60.04], [1.41, 0.24, 60.79], [2.64, 1.1, 58.56], [2.58, 3.84, 58.49], [6.6, 1.12, 56.37], [1.33, 0.16, 56.37], [2.67, 1.11, 54.24], [2.63, 3.87, 54.24], [6.59, 1.11, 52.11], [1.32, 0.16, 52.11], [2.67, 1.11, 49.98], [2.63, 3.87, 49.98], [6.59, 1.11, 47.85], [1.32, 0.16, 47.85], [2.67, 1.11, 45.72], [2.63, 3.87, 45.72], [6.59, 1.11, 43.56], [1.34, 0.16, 43.58], [2.69, 1.02, 41.4], [2.51, 3.76, 41.46], [6.85, 1.34, 39.27], [1.27, -0.13, 39.45], [1.71, 8.8, 60.04], [4.03, 7.66, 60.79], [5.25, 8.51, 58.56], [5.2, 0.13, 58.49], [1.36, 8.54, 56.37], [3.95, 7.58, 56.37], [5.28, 8.53, 54.24], [5.24, 0.16, 54.24], [1.36, 8.53, 52.11], [3.94, 7.57, 52.11], [5.28, 8.53, 49.98], [5.24, 0.16, 49.98], [1.36, 8.53, 47.85], [3.94, 7.57, 47.85], [5.28, 8.53, 45.72], [5.24, 0.16, 45.72], [1.41, 8.56, 43.65], [3.96, 7.58, 43.58], [5.46, 8.69, 41.59], [5.33, 0.27, 41.31], [1.35, 8.32, 39.56], [3.97, 7.47, 39.81], [4.33, 5.09, 60.04], [6.65, 3.95, 60.79], [0.02, 4.8, 58.56], [-0.03, 7.55, 58.49], [3.98, 4.83, 56.37], [6.56, 3.87, 56.37], [0.05, 4.82, 54.24], [0.01, 7.57, 54.24], [3.98, 4.82, 52.11], [6.55, 3.87, 52.11], [0.05, 4.82, 49.98], [0.01, 7.57, 49.98], [3.98, 4.82, 47.85], [6.55, 3.87, 47.85], [0.05, 4.82, 45.72], [0.01, 7.57, 45.72], [3.93, 4.79, 43.54], [6.5, 3.83, 43.64], [-0.03, 4.79, 41.53], [0.02, 7.48, 41.65], [3.82, 4.79, 39.38], [6.45, 4.05, 39.37]], "largest_force_eV_per_A": 0.058}, "notes_on_the_results": {"warnings": ["The comparison with measurements had no search of the whole zone, and took every spin–orbit shift from r²SCAN, so it doesn't test how the edges of Bi₂In₄S₉ are found here."]}, "run_times": ["structure search with the learned potential PET-MAD and D3 (186 atoms): 432 s on 16 vCPUs (AMD EPYC).", "r²SCAN+rVV10 potentials and edges of a bulk crystal in our DFT code, 2 runs (2 to 30 atoms): 8 to 28 s each on 16 vCPUs (AMD EPYC).", "HSE06 band edges of a bulk crystal in our DFT code (30 atoms): 12 s on 60 vCPUs (AMD EPYC).", "HSE06 band edges of a bulk crystal in our DFT code (2 atoms): 15 s on 16 vCPUs (AMD EPYC).", "r²SCAN+rVV10 relaxation of a slab in our DFT code, 7 runs (66 to 186 atoms): 23 to 1,238 s each on 16 vCPUs (AMD EPYC, Intel Xeon).", "r²SCAN+rVV10 single point of a slab in our DFT code, 7 runs (66 to 186 atoms): 24 to 330 s each on 16 vCPUs (AMD EPYC, Intel Xeon).", "HSE06 band edges of Bi₂In₄S₉, at listed points and over the zone, in our DFT code (30 atoms): 33 s on 16 vCPUs (AMD EPYC).", "HSE06 band edges of Bi₂In₄S₉ over the zone, without and with spin–orbit coupling, each started from r²SCAN, in our DFT code (30 atoms): 1,197 s on 16 vCPUs (Intel Xeon).", "HSE06 band edges of AlSb, at listed points and over the zone, in our DFT code (2 atoms): 10 s on 16 vCPUs (AMD EPYC)."]}